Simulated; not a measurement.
{"material": "P6₃mc GaN(11-20) on I4/mmm Ba₄Sb₂O(001)", "family": "junctions of semiconductors and insulators", "design": {"substrate": "Ba4Sb2O", "film": "GaN", "fit": 1}, "method": "One abrupt interface between two stoichiometric slabs in vacuum, at 0 K, with the film strained to the substrate. Indices are on the axes of each space group's standard setting. Each crystal was relaxed beforehand in r²SCAN+rVV10 in VASP. The learned potential PET-MAD ranked its faces and endings, and with D3 chose the arrangement, and but for magnetic metals and some other magnets set the film's thinning and inner displacements and each slab's far face, which DFT holds as they are. r²SCAN+rVV10 in our DFT code (PAW, 480 eV, dipole correction) relaxed up to 6 Å on each side of the interface, and the same atoms of each slab alone, for up to three pairs of endings. The values are those of the pair with the highest work of separation less the cost of its two cuts, which is the potential's less what the bare slabs gain in DFT. Band edges are those of the unstrained bulk crystals in HSE06, plus any spin–orbit shift from r²SCAN in VASP, lined up by the atoms' potentials in each slab's middle, and followed to the interface along any field there.", "check_against_measurements": {"summary": "The valence offsets were compared with published measurements on 103 pairs, whatever face was measured, and the conduction offsets on 40, many of them derived from measured gaps. They were 0.91 and 0.93 eV off (root mean square). Half of the valence offsets were within 0.38 eV, but 19 missed by over 1 eV, and the worst by 3.9 eV. Sorted afterwards, those with a face that is said to be made neutral by a partly filled plane, or with a warning of a field, did no better than predicting no change, and those with a gap of over 6 eV were about 1.2 eV off. The work and the dipole are unchecked. About a fifth of the library was added after this comparison: most of its magnets, ordered alloys and semimetals, every crystal of over 24 atoms, and those with Pr, Nd or a noble gas.", "properties": {"valence offset": {"bar": "missed, with a mean error in a change of 0.92 eV, against a bar of 0.35 and 1.76 for predicting no change", "least_change_taken_as_resolved": "0.95 eV"}, "conduction offset": {"bar": "missed, with a mean error in a change of 0.70 eV, against a bar of 0.35 and 1.42 for predicting no change", "least_change_taken_as_resolved": "0.95 eV"}}}, "known_limit": "Our DFT code often warns that a k-mesh, which is shifted off Γ, lacks the crystal's symmetry. For 107 bulk crystals with that warning, the HSE06 gaps were within 0.1 eV of VASP's. Its effect on the slabs is untested.", "warnings": ["Nothing tests how far the two crystals would react in time, or whether this interface could be grown. Other faces, endings or oxygen contents can give very different values."], "substrate": {"formula": "Ba4Sb2O", "space_group": "I4/mmm", "lattice_lengths_A": [5.251, 5.251, 18.231], "face": "(001)", "cells_in_the_ending": 1, "outer_planes_before_relaxing": "Ba, Sb at 0.6 Å", "on_the_relaxed_bare_face": "each element's outermost atom lies at a depth of 0.0 Å for Ba, 0.5 Å for Sb and 2.6 Å for O", "hse06_gap_eV": 0.96, "r2scan_rvv10_gap_without_spin_orbit_coupling_eV": 0.91, "spin_orbit_coupling_included": true, "bare_ionisation_energy_eV": 3.44, "bare_electron_affinity_eV": 2.49}, "film": {"formula": "GaN", "space_group": "P6_3mc", "lattice_lengths_A": [3.182, 3.182, 5.183], "face": "(11-20)", "cells_in_the_ending": 1, "outer_planes_before_relaxing": "Ga₂N₂, Ga₂N₂ at 1.6 Å", "on_the_relaxed_bare_face": "each element's outermost atom lies at a depth of 0.0 Å for N and 0.2 Å for Ga", "note": "The lattice lengths are the unstrained crystal's, and the bare levels the strained film's.", "hse06_gap_eV": 3.2, "r2scan_rvv10_gap_without_spin_orbit_coupling_eV": 2.32, "spin_orbit_coupling_included": true, "bare_ionisation_energy_eV": 6.59, "bare_electron_affinity_eV": 3.39}, "fit": "1 cell of GaN(11-20) on 1 of Ba₄Sb₂O(001), with [1-100] along [010], in 27.6 Å² and 69 atoms; the film is strained by +1.3% and −4.7% in the plane and +1.6% along its normal", "values": {"valence_offset_eV": -2.31, "conduction_offset_eV": -0.07, "work_of_separation_J_per_m2": 0.93, "shortest_distance_across_A": 2.74, "interface_dipole_eV": 0.83, "alignment": "between types I and II, as the two conduction edges are nearly level"}, "standard_errors": {}, "definitions": {"valence_offset_eV": "The film's valence edge less the substrate's.", "conduction_offset_eV": "The film's conduction edge less the substrate's.", "work_of_separation_J_per_m2": "The energy to part the interface into two relaxed slabs, with the film still strained.", "shortest_distance_across_A": "The shortest distance between an atom of the substrate and one of the film.", "interface_dipole_eV": "How far joining raises the film's levels against the substrate's, from where a common vacuum level puts them."}, "search": ["the learned potential PET-MAD, with D3's dispersion, relaxed 32 placings, and has a work of separation of 0.96 J/m² for this one", "Ba₄Sb₂O ends, before relaxing and in one cell of its face, in Ba, Sb at 0.6 Å", "GaN ends, before relaxing and in one cell of its face, in Ga₂N₂, Ga₂N₂ at 1.6 Å"], "other_endings": [], "bonding": "shortest distance across 2.74 Å (N–Ba, the film's atom first); contacts within 1.17 times their covalent radii and 0.7 Å of both atoms' shortest: N–Ba 7.3 per nm² at 2.74–3.29 Å, Ga–Sb 3.6 per nm² at 2.81 Å, Ga–Ba 3.6 per nm² at 3.17 Å", "structure": {"cell_A": [[5.251, 0.0, 0.0], [0.0, 5.251, 0.0], [0.0, 0.0, 57.6]], "symbols": "Ba Sb Ba Ba O Sb Ba Ba Sb Ba Ba O Sb Ba Ba Sb Ba Ba O Sb Ba Ga Ga N N Ga Ga N N Ga Ga N N Ga Ga N N Ga Ga N N Ga Ga N N Ga Ga N N Ga Ga N N Ga Ga N N Ga Ga N N Ga Ga N N Ga Ga N N", "substrate_atoms": 21, "positions_from_the_learned_potential_A": [[5.25, 0.0, 6.51], [2.63, 2.63, 7.08], [2.62, 5.25, 9.49], [0.0, 2.63, 9.5], [0.01, 0.0, 9.15], [2.63, 2.63, 12.13], [0.0, 0.0, 12.73], [2.63, 2.63, 15.63], [5.25, 5.25, 16.23], [0.0, 2.63, 18.74], [2.63, 0.0, 18.74], [2.63, 2.63, 18.74], [0.0, 0.0, 21.25], [2.63, 2.63, 21.85], [5.25, 5.25, 24.75], [2.63, 2.63, 25.35], [2.64, 5.25, 27.79], [5.21, 2.63, 27.81], [0.03, 0.0, 27.46], [2.58, 2.62, 30.32], [0.47, 0.04, 31.24], [1.3, 0.3, 50.86], [5.12, 2.92, 50.86], [1.52, 2.1, 51.09], [4.9, 4.73, 51.09], [4.08, 0.16, 49.48], [2.34, 2.78, 49.48], [4.12, 2.11, 49.45], [2.3, 4.73, 49.45], [1.47, 0.16, 47.82], [4.95, 2.79, 47.81], [1.5, 2.12, 47.84], [4.92, 4.74, 47.84], [4.1, 0.16, 46.22], [2.32, 2.78, 46.22], [4.12, 2.11, 46.22], [2.3, 4.74, 46.22], [1.47, 0.16, 44.6], [4.95, 2.78, 44.6], [1.49, 2.11, 44.6], [4.93, 4.74, 44.6], [4.1, 0.16, 42.99], [2.32, 2.78, 42.99], [4.12, 2.11, 42.99], [2.3, 4.74, 42.99], [1.47, 0.16, 41.37], [4.95, 2.78, 41.37], [1.49, 2.11, 41.37], [4.93, 4.74, 41.37], [4.1, 0.16, 39.75], [2.32, 2.78, 39.75], [4.12, 2.11, 39.75], [2.3, 4.74, 39.75], [1.47, 0.16, 38.15], [4.96, 2.78, 38.15], [1.51, 2.11, 38.11], [4.93, 4.73, 38.16], [4.07, 0.17, 36.6], [2.34, 2.79, 36.49], [4.14, 2.11, 36.53], [2.28, 4.74, 36.53], [1.4, 0.18, 34.93], [4.99, 2.77, 34.89], [1.55, 2.13, 34.82], [4.89, 4.71, 34.95], [3.78, 0.33, 33.7], [2.45, 2.85, 33.13], [4.2, 2.07, 33.31], [2.19, 4.75, 33.28]], "relaxed_positions_A": [[5.25, 0.0, 6.51], [2.63, 2.63, 7.08], [2.62, 5.25, 9.49], [0.0, 2.63, 9.5], [0.01, 0.0, 9.15], [2.63, 2.63, 12.13], [0.0, 0.0, 12.73], [2.63, 2.63, 15.63], [5.25, 5.25, 16.23], [0.0, 2.63, 18.74], [2.63, 0.0, 18.74], [2.63, 2.63, 18.74], [0.0, 0.0, 21.25], [2.63, 2.63, 21.85], [5.25, 5.25, 24.75], [2.63, 2.63, 25.35], [2.65, 5.24, 27.77], [5.23, 2.62, 27.79], [0.03, -0.0, 27.48], [2.56, 2.59, 30.31], [0.45, 0.03, 31.22], [1.31, 0.3, 50.87], [5.13, 2.93, 50.87], [1.53, 2.11, 51.1], [4.91, 4.74, 51.1], [4.09, 0.16, 49.49], [2.35, 2.79, 49.49], [4.13, 2.12, 49.46], [2.31, 4.74, 49.46], [1.48, 0.17, 47.82], [4.96, 2.8, 47.82], [1.51, 2.13, 47.85], [4.93, 4.75, 47.85], [4.11, 0.17, 46.23], [2.33, 2.79, 46.23], [4.13, 2.12, 46.23], [2.31, 4.75, 46.23], [1.48, 0.17, 44.61], [4.96, 2.79, 44.61], [1.5, 2.12, 44.61], [4.94, 4.75, 44.61], [4.11, 0.17, 43.0], [2.33, 2.79, 42.99], [4.13, 2.12, 42.99], [2.31, 4.75, 43.0], [1.48, 0.17, 41.38], [4.96, 2.79, 41.38], [1.5, 2.12, 41.38], [4.94, 4.75, 41.38], [4.11, 0.17, 39.76], [2.33, 2.79, 39.76], [4.13, 2.12, 39.76], [2.31, 4.75, 39.76], [1.48, 0.17, 38.15], [4.97, 2.79, 38.15], [1.52, 2.12, 38.12], [4.94, 4.74, 38.16], [4.08, 0.17, 36.6], [2.35, 2.79, 36.48], [4.15, 2.12, 36.54], [2.28, 4.75, 36.53], [1.41, 0.18, 34.92], [5.0, 2.78, 34.89], [1.56, 2.13, 34.82], [4.89, 4.73, 34.96], [3.77, 0.35, 33.71], [2.46, 2.86, 33.11], [4.21, 2.09, 33.31], [2.19, 4.76, 33.27]], "largest_force_eV_per_A": 0.055}, "run_times": ["structure search with the learned potential PET-MAD and D3 (69 atoms): 229 s on 16 vCPUs (AMD EPYC).", "r²SCAN+rVV10 potentials and edges of a bulk crystal in our DFT code, 2 runs (4 to 7 atoms): 6 to 7 s each on 16 vCPUs (AMD EPYC, Intel Xeon).", "HSE06 band edges of a bulk crystal in our DFT code, 2 runs (4 to 7 atoms): 7 to 9 s each on 16 vCPUs (AMD EPYC, Intel Xeon).", "r²SCAN+rVV10 relaxation of a slab in our DFT code, 3 runs (21 to 69 atoms): 52 to 330 s each on 16 vCPUs (AMD EPYC, Intel Xeon).", "r²SCAN+rVV10 single point of a slab in our DFT code, 3 runs (21 to 69 atoms): 19 to 62 s each on 16 vCPUs (AMD EPYC, Intel Xeon)."]}